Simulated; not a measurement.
{"material": "P4/nmm BiOF(001) on P2₁/m HfSe₃(001)", "family": "junctions of semiconductors and insulators", "design": {"substrate": "HfSe3", "film": "BiOF", "fit": 1}, "method": "One abrupt interface between two stoichiometric slabs in vacuum, at 0 K, with the film strained to the substrate. Indices are on the axes of each space group's standard setting. Each crystal was relaxed beforehand in r²SCAN+rVV10 in VASP. The learned potential PET-MAD ranked its faces and endings, and with D3 chose the arrangement, and but for magnetic metals and some other magnets set the film's thinning and inner displacements and each slab's far face, which DFT holds as they are. r²SCAN+rVV10 in our DFT code (PAW, 480 eV, dipole correction) relaxed up to 6 Å on each side of the interface, and the same atoms of each slab alone, for up to three pairs of endings. The values are those of the pair with the highest work of separation less the cost of its two cuts, which is the potential's less what the bare slabs gain in DFT. Band edges are those of the unstrained bulk crystals in HSE06, plus any spin–orbit shift, lined up by the atoms' potentials in each slab's middle, and followed to the interface along any field there. The spin–orbit shifts of BiOF are HSE06's own, on that build. They're how far the whole zone's edges move, against the mean potential, when the coupling is turned on. The spin–orbit shifts of HfSe₃ are from r²SCAN in VASP.", "check_against_measurements": {"summary": "The valence offsets were compared with published measurements on 103 pairs, whatever face was measured, and the conduction offsets on 40, many of them derived from measured gaps. They were 0.91 and 0.93 eV off (root mean square). Half of the valence offsets were within 0.38 eV, but 19 missed by over 1 eV, and the worst by 3.9 eV. Sorted afterwards, those with a face that is said to be made neutral by a partly filled plane, or with a warning of a field, did no better than predicting no change, and those with a gap of over 6 eV were about 1.2 eV off. The work and the dipole are unchecked. About a fifth of the library was added after this comparison: most of its magnets, ordered alloys and semimetals, every crystal of over 24 atoms, and those with Pr, Nd or a noble gas.", "properties": {"valence offset": {"bar": "missed, with a mean error in a change of 0.92 eV, against a bar of 0.35 and 1.76 for predicting no change", "least_change_taken_as_resolved": "0.95 eV"}, "conduction offset": {"bar": "missed, with a mean error in a change of 0.70 eV, against a bar of 0.35 and 1.42 for predicting no change", "least_change_taken_as_resolved": "0.95 eV"}}}, "warnings": ["Nothing tests how far the two crystals would react in time, or whether this interface could be grown. Other faces, endings or oxygen contents can give very different values."], "caution": "Some of these results are doubtful; see the notes after them.", "substrate": {"formula": "HfSe3", "space_group": "P2_1/m", "lattice_lengths_A": [5.377, 3.723, 9.495], "face": "(001)", "cells_in_the_ending": 1, "outer_planes_before_relaxing": "Se₂, Hf at 1.6 Å, Se at 2.6 Å", "on_the_relaxed_bare_face": "each element's outermost atom lies at a depth of 0.0 Å for Se and 1.6 Å for Hf", "hse06_gap_eV": 0.81, "r2scan_rvv10_gap_without_spin_orbit_coupling_eV": 0.45, "spin_orbit_coupling_included": true, "bare_ionisation_energy_eV": 5.64, "bare_electron_affinity_eV": 4.84}, "film": {"formula": "BiOF", "space_group": "P4/nmm", "lattice_lengths_A": [3.729, 3.729, 6.179], "face": "(001)", "cells_in_the_ending": 1, "outer_planes_before_relaxing": "F, Bi at 0.8 Å, O₂ at 2.1 Å", "on_the_relaxed_bare_face": "each element's outermost atom lies at a depth of 0.0 Å for F, 0.8 Å for Bi and 2.1 Å for O", "note": "The lattice lengths are the unstrained crystal's, and the bare levels the strained film's.", "hse06_gap_eV": 4.09, "r2scan_rvv10_gap_without_spin_orbit_coupling_eV": 3.78, "spin_orbit_coupling_included": true, "bare_ionisation_energy_eV": 7.52, "bare_electron_affinity_eV": 3.43}, "fit": "3 cells of BiOF(001) on 2 of HfSe₃(001), with [100] along [010], in 40.0 Å² and 102 atoms; the film is strained by −0.2% and −3.9% in the plane and +2.5% along its normal", "values": {"valence_offset_eV": -1.59, "conduction_offset_eV": 1.69, "work_of_separation_J_per_m2": 0.35, "shortest_distance_across_A": 3.34, "interface_dipole_eV": 0.29, "alignment": "straddling (type I), with the lower conduction edge in HfSe₃ and the higher valence edge in HfSe₃"}, "standard_errors": {}, "definitions": {"valence_offset_eV": "The film's valence edge less the substrate's.", "conduction_offset_eV": "The film's conduction edge less the substrate's.", "work_of_separation_J_per_m2": "The energy to part the interface into two relaxed slabs, with the film still strained.", "shortest_distance_across_A": "The shortest distance between an atom of the substrate and one of the film.", "interface_dipole_eV": "How far joining raises the film's levels against the substrate's, from where a common vacuum level puts them."}, "search": ["the learned potential PET-MAD, with D3's dispersion, relaxed 32 placings, and has a work of separation of 0.39 J/m² for this one", "HfSe₃ ends, before relaxing and in one cell of its face, in Se₂, Hf at 1.6 Å, Se at 2.6 Å", "BiOF ends, before relaxing and in one cell of its face, in F, Bi at 0.8 Å, O₂ at 2.1 Å"], "other_endings": [], "bonding": "shortest distance across 3.34 Å (F–Se, the film's atom first); contacts within 1.17 times their covalent radii and 0.7 Å of both atoms' shortest: none", "structure": {"cell_A": [[3.723, 0.0, 0.0], [0.0, 10.753, 0.0], [0.0, 0.0, 60.48]], "symbols": "Se Se Hf Se Se Hf Se Se Se Se Hf Se Se Hf Se Se Se Se Hf Se Se Hf Se Se Se Se Hf Se Se Hf Se Se Se Se Hf Se Se Hf Se Se Se Se Hf Se Se Hf Se Se F Bi O O Bi F F Bi O O Bi F F Bi O O Bi F F Bi O O Bi F F Bi O O Bi F F Bi O O Bi F F Bi O O Bi F F Bi O O Bi F F Bi O O Bi F", "substrate_atoms": 48, "positions_from_the_learned_potential_A": [[0.93, 5.16, 7.89], [0.92, 2.14, 7.92], [2.79, 0.96, 9.52], [2.79, 3.65, 10.51], [0.93, 0.96, 11.49], [0.93, 3.65, 12.47], [2.79, 2.45, 14.07], [2.79, 4.82, 14.1], [0.93, 1.01, 17.31], [0.93, 3.38, 17.34], [2.79, 2.18, 18.94], [2.79, 4.88, 19.92], [0.93, 2.18, 20.91], [0.93, 4.88, 21.89], [2.79, 3.68, 23.49], [2.79, 0.67, 23.52], [0.93, 2.24, 26.73], [0.93, 4.61, 26.76], [2.79, 3.42, 28.36], [2.79, 0.73, 29.34], [0.93, 3.41, 30.33], [0.93, 0.73, 31.3], [2.79, 4.92, 32.93], [2.79, 1.89, 32.95], [0.93, 10.54, 7.89], [0.92, 7.52, 7.92], [2.79, 6.34, 9.52], [2.79, 9.03, 10.51], [0.93, 6.33, 11.49], [0.93, 9.02, 12.47], [2.79, 7.83, 14.07], [2.79, 10.19, 14.1], [0.93, 6.39, 17.31], [0.93, 8.75, 17.34], [2.79, 7.56, 18.94], [2.79, 10.25, 19.92], [0.93, 7.56, 20.91], [0.93, 10.25, 21.89], [2.79, 9.06, 23.49], [2.79, 6.05, 23.52], [0.93, 7.62, 26.73], [0.93, 9.99, 26.76], [2.79, 8.79, 28.36], [2.79, 6.1, 29.34], [0.93, 8.79, 30.32], [0.93, 6.1, 31.31], [2.8, 10.29, 32.87], [2.79, 7.28, 32.9], [2.83, 8.57, 52.59], [0.71, 6.77, 51.77], [0.79, 8.57, 50.41], [2.64, 6.77, 50.46], [2.63, 8.57, 49.12], [0.83, 6.77, 48.25], [2.68, 8.56, 46.29], [0.82, 6.77, 45.44], [0.82, 8.56, 44.09], [2.69, 6.77, 44.13], [2.68, 8.56, 42.78], [0.83, 6.77, 41.92], [2.69, 8.57, 39.98], [0.78, 6.77, 39.1], [0.79, 8.57, 37.75], [2.66, 6.78, 37.81], [2.6, 8.56, 36.46], [0.92, 6.73, 35.66], [2.83, 4.99, 52.59], [0.71, 3.19, 51.77], [0.79, 4.98, 50.41], [2.64, 3.19, 50.46], [2.63, 4.98, 49.12], [0.83, 3.19, 48.25], [2.68, 4.98, 46.29], [0.82, 3.19, 45.44], [0.82, 4.98, 44.09], [2.69, 3.19, 44.13], [2.68, 4.98, 42.78], [0.83, 3.19, 41.92], [2.7, 4.99, 39.99], [0.78, 3.19, 39.1], [0.79, 4.98, 37.78], [2.65, 3.18, 37.82], [2.58, 4.98, 36.45], [0.93, 3.22, 35.65], [2.83, 1.4, 52.59], [0.71, 10.35, 51.77], [0.79, 1.4, 50.41], [2.64, 10.36, 50.46], [2.63, 1.4, 49.12], [0.83, 10.36, 48.25], [2.68, 1.39, 46.29], [0.82, 10.36, 45.44], [0.82, 1.4, 44.09], [2.69, 10.36, 44.13], [2.68, 1.4, 42.78], [0.83, 10.36, 41.92], [2.69, 1.37, 39.98], [0.77, 10.36, 39.11], [0.79, 1.4, 37.77], [2.65, 10.35, 37.81], [2.59, 1.39, 36.46], [0.92, 10.39, 35.66]], "relaxed_positions_A": [[0.93, 5.16, 7.89], [0.92, 2.14, 7.92], [2.79, 0.96, 9.52], [2.79, 3.65, 10.51], [0.93, 0.96, 11.49], [0.93, 3.65, 12.47], [2.79, 2.45, 14.07], [2.79, 4.82, 14.1], [0.93, 1.01, 17.31], [0.93, 3.38, 17.34], [2.79, 2.18, 18.94], [2.79, 4.88, 19.92], [0.93, 2.18, 20.91], [0.93, 4.88, 21.89], [2.79, 3.68, 23.49], [2.79, 0.67, 23.52], [0.93, 2.24, 26.73], [0.93, 4.61, 26.76], [2.79, 3.42, 28.36], [2.79, 0.73, 29.34], [0.93, 3.41, 30.33], [0.93, 0.73, 31.3], [2.8, 4.92, 32.92], [2.8, 1.9, 32.93], [0.93, 10.54, 7.89], [0.92, 7.52, 7.92], [2.79, 6.34, 9.52], [2.79, 9.03, 10.51], [0.93, 6.33, 11.49], [0.93, 9.02, 12.47], [2.79, 7.83, 14.07], [2.79, 10.19, 14.1], [0.93, 6.39, 17.31], [0.93, 8.75, 17.34], [2.79, 7.56, 18.94], [2.79, 10.25, 19.92], [0.93, 7.56, 20.91], [0.93, 10.25, 21.89], [2.79, 9.06, 23.49], [2.79, 6.05, 23.52], [0.93, 7.62, 26.73], [0.93, 9.99, 26.76], [2.79, 8.79, 28.36], [2.79, 6.1, 29.34], [0.93, 8.79, 30.32], [0.93, 6.1, 31.3], [2.79, 10.29, 32.9], [2.79, 7.28, 32.91], [2.8, 8.58, 52.6], [0.68, 6.77, 51.78], [0.76, 8.57, 50.42], [2.62, 6.78, 50.47], [2.6, 8.57, 49.13], [0.81, 6.78, 48.26], [2.66, 8.57, 46.3], [0.8, 6.77, 45.45], [0.8, 8.57, 44.1], [2.66, 6.77, 44.14], [2.66, 8.57, 42.79], [0.8, 6.78, 41.93], [2.68, 8.57, 39.99], [0.78, 6.78, 39.13], [0.79, 8.57, 37.78], [2.66, 6.78, 37.83], [2.61, 8.57, 36.49], [0.9, 6.74, 35.69], [2.8, 4.99, 52.6], [0.68, 3.19, 51.78], [0.76, 4.98, 50.42], [2.62, 3.19, 50.47], [2.6, 4.99, 49.13], [0.81, 3.19, 48.26], [2.66, 4.98, 46.3], [0.8, 3.19, 45.45], [0.8, 4.98, 44.1], [2.66, 3.19, 44.14], [2.66, 4.98, 42.79], [0.8, 3.19, 41.93], [2.68, 5.0, 39.99], [0.78, 3.19, 39.13], [0.79, 4.98, 37.8], [2.66, 3.19, 37.84], [2.6, 4.98, 36.49], [0.91, 3.21, 35.69], [2.8, 1.41, 52.6], [0.68, 10.36, 51.78], [0.76, 1.4, 50.42], [2.62, 10.36, 50.47], [2.6, 1.4, 49.13], [0.81, 10.36, 48.26], [2.66, 1.4, 46.3], [0.8, 10.36, 45.45], [0.8, 1.4, 44.1], [2.66, 10.36, 44.14], [2.66, 1.4, 42.79], [0.8, 10.36, 41.93], [2.68, 1.38, 39.99], [0.78, 10.36, 39.13], [0.79, 1.4, 37.8], [2.66, 10.36, 37.83], [2.61, 1.4, 36.49], [0.89, 10.39, 35.69]], "largest_force_eV_per_A": 0.06}, "notes_on_the_results": {"warnings": ["The comparison with measurements had no search of the whole zone, and took every spin–orbit shift from r²SCAN, so it doesn't test how the edges of BiOF are found here."]}, "run_times": ["structure search with the learned potential PET-MAD and D3 (102 atoms): 201 s on 16 vCPUs (Intel Xeon).", "r²SCAN+rVV10 potentials and edges of a bulk crystal in our DFT code, 2 runs (6 to 8 atoms): 4 to 6 s each on 16 vCPUs (AMD EPYC).", "HSE06 band edges of a bulk crystal in our DFT code, 2 runs (6 to 8 atoms): 6 to 15 s each on 16 vCPUs (AMD EPYC).", "r²SCAN+rVV10 relaxation of a slab in our DFT code, 3 runs (48 to 102 atoms): 37 to 285 s each on 16 vCPUs (AMD EPYC, Intel Xeon).", "r²SCAN+rVV10 single point of a slab in our DFT code, 3 runs (48 to 102 atoms): 34 to 136 s each on 16 vCPUs (Intel Xeon).", "HSE06 band edges of HfSe₃, at listed points and over the zone, in our DFT code (8 atoms): 24 s on 16 vCPUs (AMD EPYC).", "HSE06 band edges of BiOF, at listed points and over the zone, in our DFT code (6 atoms): 12 s on 16 vCPUs (AMD EPYC).", "HSE06 band edges of BiOF over the zone, without and with spin–orbit coupling, each started from r²SCAN, in our DFT code (6 atoms): 38 s on 16 vCPUs (Intel Xeon)."]}